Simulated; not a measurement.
{"formula": "MgNi3Sn2", "space_group": "P6/mmm", "property": "Bader charges", "method": {"name": "r²SCAN, with Bader's analysis of the density", "program": "our DFT code", "known_error": "In our tests on over 100 crystals, our DFT code's and VASP's mean charges of an element differed by 0.01 e in the median, and by about 0.3 e at most, in perchlorates, where our DFT code's match a calculation with all the electrons."}, "notes": ["A Bader charge is not an oxidation state: in a salt it's usually smaller, and in an alloy it also counts how the atoms share the space.", "Our own script averages the atoms' charges, and gives any maximum of the density on a bond between two like atoms of a non-metal or metalloid to those atoms.", "Electrons between the atoms, as in an electride, count as an atom's unless the density has a maximum there.", "The values leave out spin–orbit coupling."], "values": {"mean_charges_e": {"Mg": 1.59, "Ni": -0.42, "Sn": -0.16}, "mean_basin_volumes_Å3": {"Mg": 7.6, "Ni": 16.5, "Sn": 21.6}}, "structure": {"cell": {"a": 5.364, "c": 4.026}, "sites": [["Mg", "1a", 0, 0, 0], ["Ni", "3g", 0.5, 0, 0.5], ["Sn", "2c", "1/3", "2/3", 0]], "relaxed_in": "r²SCAN", "starting_structure": "a guess, made by putting other elements into a known structure and scaling its cell"}, "ground_state": {"method": "r²SCAN", "program": "our DFT code", "energy_above_hull_meV_per_atom": 234, "magnetic_order": "none"}, "run_times": {"this_property": ["Our DFT code, r²SCAN single point with Bader charges (6 atoms, 972 k-points): 21 s on 4 vCPUs (AMD EPYC)."]}}